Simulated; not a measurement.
{"material": "I4/mmm Pr₂O₂Te(103) on R-3 Ba₂BiSbO₆(10-14)", "family": "junctions of semiconductors and insulators", "design": {"substrate": "Ba2BiSbO6", "film": "Pr2O2Te", "fit": 1}, "method": "One abrupt interface between two stoichiometric slabs in vacuum, at 0 K, with the film strained to the substrate. Indices are on the axes of each space group's standard setting. Each crystal was relaxed beforehand in r²SCAN+rVV10 in VASP. The learned potential PET-MAD ranked its faces and endings, and with D3 chose the arrangement, and but for magnetic metals and some other magnets set the film's thinning and inner displacements and each slab's far face, which DFT holds as they are. r²SCAN+rVV10 in our DFT code (PAW, 480 eV, dipole correction) relaxed up to 6 Å on each side of the interface, and the same atoms of each slab alone, for up to three pairs of endings. The values are those of the pair with the highest work of separation less the cost of its two cuts, which is the potential's less what the bare slabs gain in DFT. Band edges are those of the unstrained bulk crystals in HSE06, plus any spin–orbit shift from r²SCAN in VASP, lined up by the atoms' potentials in each slab's middle, and followed to the interface along any field there.", "check_against_measurements": {"summary": "The valence offsets were compared with published measurements on 103 pairs, whatever face was measured, and the conduction offsets on 40, many of them derived from measured gaps. They were 0.91 and 0.93 eV off (root mean square). Half of the valence offsets were within 0.38 eV, but 19 missed by over 1 eV, and the worst by 3.9 eV. Sorted afterwards, those with a face that is said to be made neutral by a partly filled plane, or with a warning of a field, did no better than predicting no change, and those with a gap of over 6 eV were about 1.2 eV off. The work and the dipole are unchecked. About a fifth of the library was added after this comparison: most of its magnets, ordered alloys and semimetals, every crystal of over 24 atoms, and those with Pr, Nd or a noble gas.", "properties": {"valence offset": {"bar": "missed, with a mean error in a change of 0.92 eV, against a bar of 0.35 and 1.76 for predicting no change", "least_change_taken_as_resolved": "0.95 eV"}, "conduction offset": {"bar": "missed, with a mean error in a change of 0.70 eV, against a bar of 0.35 and 1.42 for predicting no change", "least_change_taken_as_resolved": "0.95 eV"}}}, "warnings": ["The 4f electrons of Pr are held in the core, as for a trivalent atom, by pslibrary's PAW files with an added f projector that was set by agreement with VASP.", "In real Pr₂O₂Te, 4f levels can lie inside this gap, which may then be narrower, and neither code has them.", "Nothing tests how far the two crystals would react in time, or whether this interface could be grown. Other faces, endings or oxygen contents can give very different values."], "caution": "Some of these results are doubtful; see the notes after them.", "substrate": {"formula": "Ba2BiSbO6", "space_group": "R-3", "lattice_lengths_A": [6.066, 6.066, 14.669], "face": "(10-14)", "cells_in_the_ending": 1, "outer_planes_before_relaxing": "O₂, Ba₂BiSbO₂ at 1.5 Å, O₃ at 2.9 Å (the cut goes through a plane of O₄, and leaves it partly filled, with O₂)", "on_the_relaxed_bare_face": "each element's outermost atom lies at a depth of 0.0 Å for O, 0.9 Å for Bi, 1.0 Å for Ba and 1.2 Å for Sb", "hse06_gap_eV": 2.7, "r2scan_rvv10_gap_without_spin_orbit_coupling_eV": 2.34, "spin_orbit_coupling_included": true, "bare_ionisation_energy_eV": 5.65, "bare_electron_affinity_eV": 2.95}, "film": {"formula": "Pr2O2Te", "space_group": "I4/mmm", "lattice_lengths_A": [4.078, 4.078, 12.969], "face": "(103)", "cells_in_the_ending": 1, "outer_planes_before_relaxing": "O, Pr₂Te at 0.7 Å, O at 1.5 Å, O at 3.0 Å", "on_the_relaxed_bare_face": "each element's outermost atom lies at a depth of 0.0 Å for O, 0.7 Å for Pr and 0.8 Å for Te", "note": "The lattice lengths are the unstrained crystal's, and the bare levels the strained film's.", "hse06_gap_eV": 2.25, "r2scan_rvv10_gap_without_spin_orbit_coupling_eV": 2.06, "spin_orbit_coupling_included": true, "bare_ionisation_energy_eV": 4.41, "bare_electron_affinity_eV": 2.16}, "fit": "3 cells of Pr₂O₂Te(103) on 2 of Ba₂BiSbO₆(10-14), with [3-3-1] along [3-2-1-1], in 103.6 Å² and 225 atoms; the film is strained by −0.8% and −4.2% in the plane and +2.7% along its normal", "values": {"valence_offset_eV": 1.91, "conduction_offset_eV": 1.45, "work_of_separation_J_per_m2": 0.94, "shortest_distance_across_A": 2.41, "interface_dipole_eV": 0.66, "alignment": "staggered (type II), with the lower conduction edge in Ba₂BiSbO₆ and the higher valence edge in Pr₂O₂Te"}, "standard_errors": {}, "definitions": {"valence_offset_eV": "The film's valence edge less the substrate's.", "conduction_offset_eV": "The film's conduction edge less the substrate's.", "work_of_separation_J_per_m2": "The energy to part the interface into two relaxed slabs, with the film still strained.", "shortest_distance_across_A": "The shortest distance between an atom of the substrate and one of the film.", "interface_dipole_eV": "How far joining raises the film's levels against the substrate's, from where a common vacuum level puts them."}, "search": ["the learned potential PET-MAD, with D3's dispersion, relaxed 32 placings of 2 pairs of endings, and has a work of separation of 0.99 J/m² for this one", "Ba₂BiSbO₆ ends, before relaxing and in one cell of its face, in O₂, Ba₂BiSbO₂ at 1.5 Å, O₃ at 2.9 Å (the cut goes through a plane of O₄, and leaves it partly filled, with O₂)", "Pr₂O₂Te ends, before relaxing and in one cell of its face, in O, Pr₂Te at 0.7 Å, O at 1.5 Å, O at 3.0 Å", "the potential has no spin, and was given La in place of Pr"], "other_endings": ["in the same DFT with Ba₂BiSbO₆ ending in O₂, Ba₂BiSbO₂ at 1.7 Å (the cut goes through a plane of O₃, and leaves it partly filled, with O₂), which ranks 0.03 J/m² behind: valence offset +1.47 eV, conduction offset +1.02 eV, dipole +0.13 eV and work of separation 0.97 J/m², with a bare ionisation energy of 5.75 eV for Ba₂BiSbO₆ and O–Bi nearest across (its joined cell's furthest atom, of O, moved 1.57 Å; less sure, for a rearranged joined cell)"], "bonding": "shortest distance across 2.41 Å (Pr–O, the film's atom first); contacts within 1.17 times their covalent radii and 0.7 Å of both atoms' shortest: Pr–O 4.8 per nm² at 2.41–2.75 Å, O–Ba 1.9 per nm² at 2.59–2.89 Å, Te–Ba 2.9 per nm² at 3.44–4.10 Å, Pr–Bi 1.0 per nm² at 3.60 Å", "structure": {"cell_A": [[6.066, 8.542, 0.0], [-6.066, 8.542, 0.0], [0.0, 0.0, 51.84]], "symbols": "O O O Ba Bi Sb Ba O O O O O O Ba Bi Sb Ba O O O O O O Ba Bi Sb Ba O O O O O O Ba Bi Sb Ba O O O O O O Ba Bi Sb Ba O O O O O O Ba Bi Sb Ba O O O O O O Ba Bi Sb Ba O O O O O O Ba Bi Sb Ba O O O O O O Ba Bi Sb Ba O O O O O O Ba Bi Sb Ba O O O O O O Ba Bi Sb Ba O O O O O O Ba Bi Sb Ba O O O O Pr Te Pr O O Pr Te Pr O O Pr Te Pr O O Pr Te Pr O O Pr Te Pr O O Pr Te Pr O O Pr Te Pr O O Pr Te Pr O O Pr Te Pr O O Pr Te Pr O O Pr Te Pr O O Pr Te Pr O O Pr Te Pr O O Pr Te Pr O O Pr Te Pr O O Pr Te Pr O O Pr Te Pr O O Pr Te Pr O O Pr Te Pr O O Pr Te Pr O O Pr Te Pr O", "substrate_atoms": 120, "positions_from_the_learned_potential_A": [[0.74, 4.13, 6.54], [-1.69, 8.42, 6.57], [-3.37, 10.37, 7.79], [-0.31, 10.53, 7.54], [2.58, 4.12, 7.41], [2.93, 8.39, 7.79], [-0.36, 14.75, 7.57], [2.85, 6.4, 7.82], [1.05, 8.34, 8.37], [-1.26, 12.53, 9.09], [-2.11, 8.44, 9.45], [1.66, 4.2, 9.39], [-0.2, 14.65, 10.58], [3.03, 6.15, 10.64], [-0.05, 16.95, 10.61], [-0.01, 12.66, 10.57], [-3.07, 10.63, 10.63], [0.23, 2.13, 10.65], [-1.54, 12.47, 11.86], [1.78, 8.23, 12.06], [1.25, 4.33, 12.15], [-1.5, 8.63, 12.35], [-3.32, 10.41, 13.59], [-0.0, 10.58, 13.6], [-3.03, 12.7, 13.61], [3.03, 8.43, 13.61], [-0.0, 14.83, 13.62], [3.32, 6.46, 13.63], [1.5, 8.23, 14.87], [-1.25, 12.53, 15.07], [-1.78, 8.64, 15.15], [1.54, 4.4, 15.35], [-0.29, 14.72, 16.59], [3.03, 6.34, 16.6], [0.0, 17.01, 16.61], [-0.0, 12.74, 16.61], [-3.03, 10.6, 16.62], [0.29, 2.22, 16.63], [-1.54, 12.54, 17.87], [1.78, 8.3, 18.08], [1.25, 4.41, 18.16], [-1.5, 8.71, 18.36], [-3.29, 10.54, 19.5], [0.04, 10.52, 19.58], [-2.98, 12.75, 19.51], [3.06, 8.49, 19.63], [0.02, 15.04, 19.56], [3.24, 6.49, 19.61], [1.38, 8.38, 20.83], [-1.05, 12.69, 20.85], [-1.82, 8.73, 21.17], [1.71, 4.35, 23.56], [0.19, 14.75, 22.32], [3.41, 6.27, 22.65], [-5.77, 8.65, 22.71], [-0.01, 4.27, 22.66], [-2.74, 10.72, 22.92], [0.39, 2.34, 22.27], [-1.02, 12.7, 23.8], [2.25, 8.29, 23.78], [0.74, 12.67, 6.54], [4.37, 8.42, 6.57], [2.7, 10.37, 7.79], [-0.31, 1.99, 7.54], [2.58, 12.66, 7.41], [-3.14, 8.39, 7.79], [-0.36, 6.21, 7.57], [-3.22, 6.4, 7.82], [-5.02, 8.34, 8.37], [-1.26, 3.99, 9.09], [3.95, 8.44, 9.45], [1.66, 12.75, 9.39], [-0.2, 6.11, 10.58], [-3.04, 6.15, 10.64], [-0.05, 8.41, 10.61], [-0.01, 4.12, 10.57], [3.0, 10.63, 10.63], [0.23, 10.68, 10.65], [-1.54, 3.92, 11.86], [-4.28, 8.23, 12.06], [1.25, 12.87, 12.15], [4.57, 8.63, 12.35], [2.75, 10.41, 13.59], [-0.0, 2.03, 13.6], [3.03, 12.7, 13.61], [-3.03, 8.43, 13.61], [-0.0, 6.29, 13.62], [-2.75, 6.46, 13.63], [-4.57, 8.23, 14.87], [-1.25, 3.99, 15.07], [4.28, 8.64, 15.15], [1.54, 12.94, 15.35], [-0.29, 6.18, 16.59], [-3.03, 6.34, 16.6], [-0.0, 8.47, 16.61], [-0.0, 4.2, 16.61], [3.03, 10.6, 16.62], [0.29, 10.76, 16.63], [-1.54, 4.0, 17.87], [-4.28, 8.3, 18.08], [1.25, 12.95, 18.16], [4.57, 8.71, 18.36], [2.81, 10.48, 19.63], [-0.0, 2.06, 19.55], [-2.97, 4.22, 19.59], [-3.03, 8.56, 19.64], [-0.06, 6.45, 19.54], [-2.87, 6.55, 19.7], [-4.72, 8.48, 20.83], [-0.91, 4.19, 20.88], [4.28, 8.6, 21.16], [2.0, 12.82, 21.67], [0.18, 6.21, 22.21], [-2.9, 6.48, 22.56], [0.43, 8.41, 22.73], [0.2, 12.75, 22.35], [3.17, 10.61, 22.68], [0.4, 10.77, 22.33], [-1.66, 4.25, 23.64], [-3.93, 8.58, 23.74], [-2.31, 6.01, 45.3], [-2.32, 3.79, 44.52], [-2.32, 9.67, 44.55], [-4.34, 6.9, 44.58], [1.73, 13.26, 43.76], [-2.31, 3.42, 42.23], [-4.34, 9.7, 41.53], [-2.31, 7.01, 41.51], [1.73, 12.84, 41.4], [-2.31, 10.62, 40.71], [-4.33, 9.29, 39.17], [-4.33, 7.04, 38.43], [-2.31, 4.35, 38.4], [-2.31, 10.2, 38.38], [-2.31, 7.96, 37.64], [-4.33, 6.6, 36.13], [1.73, 12.9, 35.38], [-4.33, 10.21, 35.36], [-2.31, 7.52, 35.34], [-2.31, 5.27, 34.6], [1.73, 12.46, 33.08], [-2.31, 10.22, 32.34], [-4.33, 7.53, 32.31], [-2.31, 4.83, 32.29], [3.76, 11.13, 31.55], [-2.31, 9.8, 30.04], [-2.33, 7.58, 29.28], [1.73, 13.43, 29.26], [-4.34, 10.7, 29.19], [-4.33, 8.47, 28.5], [-2.28, 7.14, 26.95], [-2.23, 4.93, 26.01], [1.7, 10.85, 26.19], [-4.28, 8.06, 26.11], [1.84, 14.36, 25.22], [1.73, 6.01, 45.3], [1.73, 3.79, 44.52], [1.73, 9.67, 44.55], [-0.3, 6.9, 44.58], [-0.29, 4.72, 43.76], [1.73, 3.42, 42.23], [-0.29, 9.7, 41.53], [1.73, 7.01, 41.51], [-0.29, 4.3, 41.4], [1.73, 10.62, 40.71], [-0.29, 9.29, 39.17], [-0.29, 7.04, 38.43], [1.73, 4.35, 38.4], [1.73, 10.2, 38.38], [1.73, 7.96, 37.64], [-0.29, 6.6, 36.13], [-0.29, 4.36, 35.38], [-0.29, 10.21, 35.36], [1.73, 7.52, 35.34], [1.73, 5.27, 34.6], [-0.29, 3.92, 33.08], [1.73, 10.22, 32.34], [-0.29, 7.53, 32.31], [1.73, 4.83, 32.29], [1.73, 2.59, 31.55], [1.74, 9.81, 30.03], [1.75, 7.57, 29.31], [-0.29, 4.86, 29.22], [-0.29, 10.73, 29.21], [-0.28, 8.48, 28.52], [1.72, 7.16, 27.0], [1.72, 4.97, 25.99], [-0.29, 2.15, 26.13], [-0.26, 8.09, 26.25], [-0.25, 5.97, 25.39], [-0.29, 14.55, 45.3], [-0.29, 12.33, 44.52], [-0.3, 1.13, 44.55], [3.75, 6.9, 44.58], [-2.31, 13.26, 43.76], [-0.29, 11.96, 42.23], [3.75, 9.7, 41.53], [-0.29, 15.55, 41.51], [-2.31, 12.84, 41.4], [-0.29, 2.08, 40.71], [3.75, 9.29, 39.17], [3.76, 7.04, 38.43], [-0.29, 12.89, 38.4], [-0.29, 1.66, 38.38], [-0.29, 16.5, 37.64], [3.75, 6.6, 36.13], [-2.31, 12.9, 35.38], [3.76, 10.21, 35.36], [-0.29, 16.06, 35.34], [-0.29, 13.82, 34.6], [-2.31, 12.46, 33.08], [-0.29, 1.68, 32.34], [3.76, 7.53, 32.31], [-0.29, 13.38, 32.29], [-0.29, 11.13, 31.55], [-0.3, 1.25, 30.02], [-0.3, 16.12, 29.19], [-2.31, 13.42, 29.25], [3.75, 10.72, 29.19], [3.74, 8.5, 28.46], [-0.29, 15.72, 26.84], [-0.31, 13.55, 25.93], [-2.31, 10.78, 26.38], [3.64, 8.14, 26.12], [3.69, 5.99, 25.32]], "relaxed_positions_A": [[0.74, 4.13, 6.54], [-1.69, 8.42, 6.57], [-3.37, 10.37, 7.79], [-0.31, 10.53, 7.54], [2.58, 4.12, 7.41], [2.93, 8.39, 7.79], [-0.36, 14.75, 7.57], [2.85, 6.4, 7.82], [1.05, 8.34, 8.37], [-1.26, 12.53, 9.09], [-2.11, 8.44, 9.45], [1.66, 4.2, 9.39], [-0.2, 14.65, 10.58], [3.03, 6.15, 10.64], [-0.05, 16.95, 10.61], [-0.01, 12.66, 10.57], [-3.07, 10.63, 10.63], [0.23, 2.13, 10.65], [-1.54, 12.47, 11.86], [1.78, 8.23, 12.06], [1.25, 4.33, 12.15], [-1.5, 8.63, 12.35], [-3.32, 10.41, 13.59], [0.0, 10.58, 13.6], [-3.03, 12.7, 13.61], [3.03, 8.43, 13.61], [0.0, 14.83, 13.62], [3.32, 6.46, 13.63], [1.5, 8.23, 14.87], [-1.25, 12.53, 15.07], [-1.78, 8.64, 15.15], [1.54, 4.4, 15.35], [-0.29, 14.72, 16.59], [3.03, 6.34, 16.6], [0.0, 17.01, 16.61], [0.0, 12.74, 16.61], [-3.03, 10.6, 16.62], [0.29, 2.22, 16.63], [-1.54, 12.54, 17.87], [1.78, 8.3, 18.08], [1.25, 4.41, 18.16], [-1.5, 8.71, 18.36], [-3.26, 10.54, 19.45], [0.05, 10.5, 19.61], [-2.95, 12.75, 19.53], [3.05, 8.49, 19.64], [0.03, 15.05, 19.6], [3.26, 6.49, 19.54], [1.4, 8.39, 20.83], [-1.05, 12.67, 20.84], [-1.8, 8.7, 21.15], [1.71, 4.31, 23.54], [0.23, 14.71, 22.26], [3.43, 6.23, 22.69], [-5.77, 8.72, 22.74], [-0.02, 4.29, 22.68], [-2.72, 10.73, 22.94], [0.36, 2.35, 22.24], [-0.98, 12.7, 23.78], [2.29, 8.28, 23.75], [0.74, 12.67, 6.54], [4.37, 8.42, 6.57], [2.7, 10.37, 7.79], [-0.31, 1.99, 7.54], [2.58, 12.66, 7.41], [-3.14, 8.39, 7.79], [-0.36, 6.21, 7.57], [-3.22, 6.4, 7.82], [-5.02, 8.34, 8.37], [-1.26, 3.99, 9.09], [3.95, 8.44, 9.45], [1.66, 12.75, 9.39], [-0.2, 6.11, 10.58], [-3.04, 6.15, 10.64], [-0.05, 8.41, 10.61], [-0.01, 4.12, 10.57], [3.0, 10.63, 10.63], [0.23, 10.68, 10.65], [-1.54, 3.92, 11.86], [-4.28, 8.23, 12.06], [1.25, 12.87, 12.15], [4.57, 8.63, 12.35], [2.75, 10.41, 13.59], [0.0, 2.03, 13.6], [3.03, 12.7, 13.61], [-3.03, 8.43, 13.61], [0.0, 6.29, 13.62], [-2.75, 6.46, 13.63], [-4.57, 8.23, 14.87], [-1.25, 3.99, 15.07], [4.28, 8.64, 15.15], [1.54, 12.94, 15.35], [-0.29, 6.18, 16.59], [-3.03, 6.34, 16.6], [0.0, 8.47, 16.61], [0.0, 4.2, 16.61], [3.03, 10.6, 16.62], [0.29, 10.76, 16.63], [-1.54, 4.0, 17.87], [-4.28, 8.3, 18.08], [1.25, 12.95, 18.16], [4.57, 8.71, 18.36], [2.82, 10.48, 19.57], [0.0, 2.06, 19.57], [-2.95, 4.21, 19.63], [-3.03, 8.55, 19.65], [-0.05, 6.45, 19.55], [-2.89, 6.55, 19.67], [-4.69, 8.51, 20.84], [-0.93, 4.21, 20.88], [4.29, 8.59, 21.14], [2.02, 12.78, 21.65], [0.31, 6.17, 22.15], [-2.97, 6.48, 22.61], [0.46, 8.34, 22.76], [0.21, 12.73, 22.33], [3.18, 10.6, 22.77], [0.41, 10.75, 22.32], [-1.69, 4.28, 23.6], [-3.94, 8.61, 23.73], [-2.32, 6.04, 45.24], [-2.32, 3.82, 44.46], [-2.32, 9.7, 44.49], [-4.35, 6.93, 44.52], [1.72, 13.3, 43.71], [-2.32, 3.45, 42.17], [-4.34, 9.74, 41.47], [-2.32, 7.04, 41.46], [1.72, 12.88, 41.35], [-2.32, 10.65, 40.65], [-4.34, 9.32, 39.12], [-4.34, 7.07, 38.37], [-2.32, 4.38, 38.35], [-2.32, 10.23, 38.33], [-2.32, 7.99, 37.59], [-4.34, 6.64, 36.07], [1.73, 12.93, 35.33], [-4.34, 10.24, 35.3], [-2.32, 7.55, 35.29], [-2.32, 5.31, 34.54], [1.73, 12.5, 33.03], [-2.32, 10.25, 32.28], [-4.34, 7.56, 32.26], [-2.32, 4.87, 32.24], [3.75, 11.17, 31.5], [-2.32, 9.8, 30.0], [-2.34, 7.58, 29.25], [1.73, 13.44, 29.2], [-4.33, 10.7, 29.18], [-4.33, 8.47, 28.45], [-2.29, 7.11, 26.9], [-2.21, 4.93, 26.0], [1.71, 10.83, 26.19], [-4.29, 8.01, 26.11], [1.84, 14.34, 25.13], [1.72, 6.04, 45.24], [1.72, 3.82, 44.46], [1.72, 9.7, 44.49], [-0.3, 6.93, 44.52], [-0.3, 4.75, 43.71], [1.73, 3.45, 42.17], [-0.3, 9.74, 41.47], [1.73, 7.04, 41.46], [-0.3, 4.33, 41.35], [1.73, 10.65, 40.65], [-0.29, 9.32, 39.12], [-0.29, 7.07, 38.37], [1.73, 4.38, 38.35], [1.73, 10.23, 38.33], [1.73, 7.99, 37.59], [-0.29, 6.64, 36.07], [-0.29, 4.39, 35.33], [-0.29, 10.24, 35.3], [1.73, 7.55, 35.29], [1.73, 5.31, 34.54], [-0.29, 3.95, 33.03], [1.73, 10.25, 32.28], [-0.29, 7.56, 32.26], [1.73, 4.87, 32.24], [1.73, 2.62, 31.5], [1.73, 9.81, 29.99], [1.75, 7.57, 29.29], [-0.29, 4.84, 29.04], [-0.29, 10.73, 29.19], [-0.29, 8.46, 28.52], [1.72, 7.12, 26.97], [1.71, 4.98, 25.98], [-0.3, 2.1, 25.95], [-0.26, 8.09, 26.28], [-0.25, 6.01, 25.23], [-0.3, 14.58, 45.24], [-0.3, 12.37, 44.46], [-0.3, 1.16, 44.49], [3.74, 6.93, 44.52], [-2.32, 13.3, 43.71], [-0.3, 11.99, 42.17], [3.75, 9.74, 41.47], [-0.3, 15.58, 41.46], [-2.32, 12.88, 41.35], [-0.29, 2.11, 40.65], [3.75, 9.32, 39.12], [3.75, 7.07, 38.37], [-0.29, 12.92, 38.35], [-0.29, 1.69, 38.33], [-0.29, 16.53, 37.59], [3.75, 6.64, 36.07], [-2.32, 12.93, 35.33], [3.75, 10.24, 35.3], [-0.29, 16.09, 35.29], [-0.29, 13.85, 34.54], [-2.32, 12.5, 33.03], [-0.29, 1.71, 32.28], [3.75, 7.56, 32.26], [-0.29, 13.41, 32.24], [-0.29, 11.17, 31.5], [-0.3, 1.26, 29.97], [-0.29, 16.13, 29.17], [-2.31, 13.44, 29.2], [3.74, 10.72, 29.18], [3.74, 8.49, 28.43], [-0.3, 15.69, 26.79], [-0.3, 13.52, 25.94], [-2.31, 10.76, 26.35], [3.65, 8.1, 26.14], [3.69, 5.96, 25.25]], "largest_force_eV_per_A": 0.067}, "notes_on_the_results": {"known_limit": "Ba₂BiSbO₆'s gap here, which adds spin–orbit shifts from r²SCAN in VASP to HSE06's edges at a set of k-points, is probably wider than HSE06's own. ", "warnings": ["Ba₂BiSbO₆'s bare levels, and so the dipole, are those of its partly filled plane, and may be far from a real surface's. So may the line-up, where the crystals hardly bond.", "The joined cell has rearranged, moving an atom of O in Ba₂BiSbO₆ by 2.2 Å, and another search could end elsewhere."]}, "run_times": ["structure search with the learned potential PET-MAD and D3 (225 atoms): 583 s on 16 vCPUs (AMD EPYC).", "r²SCAN+rVV10 potentials and edges of a bulk crystal in our DFT code, 2 runs (5 to 10 atoms): 5 to 6 s each on 16 vCPUs (AMD EPYC).", "HSE06 band edges of a bulk crystal in our DFT code (10 atoms): 11 s on 16 vCPUs (Intel Xeon).", "HSE06 band edges of a bulk crystal in our DFT code (5 atoms): 37 s on 16 vCPUs (Intel Xeon).", "r²SCAN+rVV10 relaxation of a slab in our DFT code, 5 runs (105 to 225 atoms): 111 to 2,055 s each on 16 vCPUs (Intel Xeon).", "r²SCAN+rVV10 single point of a slab in our DFT code, 5 runs (105 to 225 atoms): 49 to 334 s each on 16 vCPUs (Intel Xeon)."]}